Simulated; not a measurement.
{"material": "amorphous Si₆₅Al₂₇Y₈ oxide", "family": "silicate, aluminate and oxynitride glasses", "design": {"Al": 27, "Mg": 0, "Sr": 0, "La": 0, "Y": 8, "Sc": 0, "Ta": 0, "Ti": 0, "nitrogen": 0}, "nominal_atomic_percent": {"Si": 23.01, "Al": 9.56, "Y": 2.83, "O": 64.6}, "method": "One small cell of this glass, which a learned potential quenched from the melt. r²SCAN in the DFT code relaxed the atoms without spin, in a cell whose volume the potential had set, and HSE06 was run on the result. A gap lies between a cell's highest filled and lowest empty levels at Γ, so tail and defect states count. The formation energy is from the elements' crystals and O₂ and N₂ molecules, with no correction. The quench is many orders of magnitude faster than any real melt's, and the glass has no hydrogen or pores, so a deposited film may be denser or lighter. This composition may crystallise or unmix when it is really melted.", "check_against_measurements": "None of these values has been checked against measurements.", "atoms_in_the_cell": {"Al": 7, "O": 51, "Si": 18, "Y": 3}, "shows_crystalline_order": false, "formation_energy_ev_per_atom": -3.054, "r2scan_gap_ev": 4.813, "hse06_gap_ev": 5.896, "relaxation": {"converged": true, "steps": 8, "energy_change_ev": -0.069, "largest_force_left_ev_per_angstrom": 0.023}, "structure_from_the_learned_potential": {"cubic_cell_side_angstrom": 10.44, "positions_angstrom": {"Al": [[1.179, 6.517, 2.299], [1.226, 3.463, 2.352], [8.975, 1.171, 3.925], [1.62, 5.339, 10.032], [2.54, 7.257, 4.895], [6.282, 0.488, 2.845], [0.078, 9.386, 5.715]], "O": [[0.672, 7.567, 0.976], [4.359, 7.451, 5.254], [0.255, 4.005, 6.258], [1.396, 8.444, 5.315], [9.862, 2.189, 0.183], [7.838, 4.893, 3.811], [5.922, 3.581, 8.668], [4.826, 9.977, 3.578], [8.239, 6.03, 1.479], [7.118, 7.748, 4.288], [7.211, 7.913, 0.045], [6.267, 9.126, 6.33], [0.149, 9.618, 9.837], [6.405, 9.78, 1.546], [2.873, 3.402, 5.78], [10.166, 6.245, 3.219], [0.195, 10.204, 7.289], [7.452, 0.046, 4.196], [1.162, 9.931, 1.889], [7.999, 4.029, 6.887], [9.585, 3.908, 2.05], [3.798, 9.865, 6.052], [6.795, 1.701, 7.1], [1.363, 1.333, 9.026], [2.636, 7.174, 3.095], [0.413, 1.883, 2.863], [9.02, 9.33, 1.381], [4.891, 3.803, 0.783], [3.893, 8.361, 0.05], [6.389, 5.567, 10.153], [5.366, 1.85, 2.372], [5.538, 3.927, 6.017], [2.354, 9.244, 8.557], [2.426, 0.496, 4.031], [7.729, 10.354, 9.664], [4.539, 3.965, 3.618], [0.915, 3.972, 9.282], [5.741, 6.699, 2.049], [8.765, 9.157, 5.988], [4.399, 7.942, 7.868], [2.472, 6.558, 9.209], [2.123, 5.854, 5.786], [9.618, 2.349, 7.998], [7.48, 3.257, 0.406], [2.806, 2.741, 1.982], [4.603, 1.671, 5.019], [1.354, 4.273, 3.853], [9.077, 2.037, 5.435], [1.513, 5.042, 1.304], [10.283, 10.364, 4.194], [8.192, 1.648, 2.389]], "Si": [[6.555, 3.271, 7.196], [3.878, 0.275, 4.682], [4.717, 8.568, 6.424], [0.125, 9.068, 0.921], [3.265, 7.981, 9.069], [8.954, 5.322, 2.756], [0.261, 2.515, 9.255], [7.611, 9.416, 0.508], [8.744, 2.704, 1.256], [1.605, 4.407, 5.411], [9.357, 3.17, 6.548], [4.33, 3.241, 5.127], [4.359, 3.047, 2.14], [1.086, 10.198, 8.656], [6.875, 6.576, 0.854], [7.395, 9.066, 5.108], [1.068, 0.451, 3.19], [6.161, 3.982, 10.217]], "Y": [[4.341, 8.382, 2.047], [8.262, 0.319, 7.689], [6.045, 5.915, 4.17]]}}, "structure_relaxed_by_dft": {"cubic_cell_side_angstrom": 10.44, "positions_angstrom": {"Al": [[1.203, 6.526, 2.284], [1.261, 3.479, 2.375], [8.971, 1.194, 3.947], [1.657, 5.305, 10.016], [2.528, 7.256, 4.896], [6.271, 0.49, 2.862], [0.056, 9.374, 5.712]], "O": [[0.71, 7.57, 0.954], [4.35, 7.455, 5.251], [0.245, 4.036, 6.271], [1.378, 8.439, 5.31], [9.849, 2.183, 0.172], [7.848, 4.926, 3.759], [5.932, 3.534, 8.696], [4.83, 9.978, 3.594], [8.291, 6.067, 1.421], [7.122, 7.771, 4.247], [7.142, 7.936, 0.019], [6.249, 9.12, 6.313], [0.112, 9.604, 9.83], [6.407, 9.776, 1.572], [2.855, 3.405, 5.782], [10.184, 6.273, 3.199], [0.165, 10.182, 7.297], [7.447, 0.066, 4.207], [1.114, 9.942, 1.888], [7.988, 4.024, 6.91], [9.6, 3.933, 2.023], [3.777, 9.869, 6.054], [6.793, 1.681, 7.092], [1.351, 1.299, 9.032], [2.649, 7.18, 3.096], [0.446, 1.913, 2.876], [9.006, 9.265, 1.374], [4.898, 3.835, 0.807], [3.87, 8.316, 0.049], [6.407, 5.564, 10.115], [5.402, 1.876, 2.387], [5.524, 3.906, 6.056], [2.323, 9.203, 8.552], [2.427, 0.477, 4.007], [7.725, 10.369, 9.698], [4.554, 3.982, 3.65], [0.939, 3.939, 9.274], [5.778, 6.665, 2.04], [8.739, 9.155, 5.984], [4.397, 7.947, 7.866], [2.475, 6.526, 9.166], [2.123, 5.869, 5.814], [9.614, 2.337, 7.996], [7.471, 3.26, 0.441], [2.835, 2.749, 2.01], [4.59, 1.674, 5.021], [1.361, 4.31, 3.863], [9.081, 2.073, 5.435], [1.55, 5.045, 1.294], [10.275, 10.389, 4.202], [8.228, 1.655, 2.392]], "Si": [[6.558, 3.245, 7.216], [3.871, 0.275, 4.683], [4.696, 8.571, 6.414], [0.115, 9.054, 0.913], [3.257, 7.957, 9.059], [8.976, 5.36, 2.71], [0.261, 2.489, 9.25], [7.597, 9.409, 0.522], [8.751, 2.718, 1.259], [1.599, 4.429, 5.427], [9.357, 3.185, 6.561], [4.318, 3.245, 5.145], [4.386, 3.069, 2.163], [1.064, 10.17, 8.654], [6.894, 6.573, 0.825], [7.376, 9.067, 5.096], [1.053, 0.46, 3.185], [6.166, 3.983, 10.232]], "Y": [[4.368, 8.356, 2.034], [8.235, 0.286, 7.715], [6.069, 5.92, 4.18]]}}, "run_times": ["a learned potential's quench at 7 K/ps in LAMMPS, 4 melts to a run, 4 runs (401 atoms): 4,812 to 4,901 s each on 4 vCPUs (AMD EPYC).", "a learned potential's quench of 6 small cells in LAMMPS (79 atoms): 186 s on 4 vCPUs (AMD EPYC).", "r²SCAN relaxation, 6 runs (79 to 82 atoms): 25 to 59 s each on 16 vCPUs (AMD EPYC, Intel Xeon).", "r²SCAN single point, 6 runs (79 to 82 atoms): 7 to 17 s each on 16 vCPUs (AMD EPYC, Intel Xeon).", "HSE06 single point, 6 runs (79 to 82 atoms): 21 to 32 s each on 16 vCPUs (AMD EPYC, Intel Xeon)."]}